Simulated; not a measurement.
{"series": "added HX (4.9 per nm², or 1 for each (1×1) cell of the unreconstructed face), on bare α-quartz SiO₂(0001), closed by siloxane bridges", "what_changes": "the halogen X", "about": "These values are gathered from the members' own records, and the series may have further members that aren't given here. A pair of members is compared in the methods that have both. The methods disagree on it if two put it in opposite orders, each by more than any stated margin, and it's otherwise too close to tell if one is within that margin. Signs are counted likewise. A percentage is null where the mean size is within the margin. Agreement between methods doesn't show that they're right.", "quantities": [{"quantity": "the mean energy of HX(g) → HX(surface, split or whole), in eV", "methods_and_checks": ["r²SCAN+rVV10, on the lowest structures that a search on learned potentials and DFT's relaxations found. A mean or a change counts from the starting surface. RPBE, rev-vdW-DF2 and HSE06 are single points on the r²SCAN+rVV10 structures and lattice, and of those only rev-vdW-DF2 has dispersion. The cell keeps the untreated lattice, so a modified layer can be strained. Energies have no zero-point, thermal or spin–orbit terms, and none is a barrier. These values haven't been checked against measurements."], "members": [{"member": "F", "note": "Back bonds broken in the cell: 21. Added atoms that lie beneath a neighbour, other than H on N, O or a halogen: 0. Atoms other than H, N, O, S and halogens that lie over 1.2 Å from the starting places that they best match: 14 Si (up to 2.9 Å). With so many moved, another matching of the atoms could give far fewer broken and new bonds. Still whole: 0 of the 7 HF. New bonds among the surface's own atoms: 14 Si–O.", "r²SCAN+rVV10": -1.43, "RPBE": -1.14, "rev-vdW-DF2": -1.36, "HSE06": -1.21}, {"member": "Cl", "note": "Back bonds broken in the cell: 14. Added atoms that lie beneath a neighbour, other than H on N, O or a halogen: 0. Atoms other than H, N, O, S and halogens that lie over 1.2 Å from the starting places that they best match: 14 Si (up to 2.6 Å). With so many moved, another matching of the atoms could give far fewer broken and new bonds. Still whole: 0 of the 7 HCl. New bonds among the surface's own atoms: 7 Si–O.", "r²SCAN+rVV10": -0.8, "RPBE": -0.43, "rev-vdW-DF2": -0.77, "HSE06": -0.54}, {"member": "Br", "note": "Back bonds broken in the cell: 14. Added atoms that lie beneath a neighbour, other than H on N, O or a halogen: 0. Atoms other than H, N, O, S and halogens that lie over 1.2 Å from the starting places that they best match: 14 Si (up to 2.6 Å). With so many moved, another matching of the atoms could give far fewer broken and new bonds. Still whole: 0 of the 7 HBr. New bonds among the surface's own atoms: 7 Si–O.", "r²SCAN+rVV10": -0.74, "RPBE": -0.33, "rev-vdW-DF2": -0.71, "HSE06": -0.45}], "agreement": {"margin": 0.03, "all methods": {"on_each_member's_sign": {"agree": 3, "disagree": 0}, "on_each_pair's_order": {"agree": 3, "disagree": 0}}, "RPBE against r²SCAN+rVV10": {"on_each_member's_sign": {"agree": 3, "disagree": 0}, "on_each_pair's_order": {"agree": 3, "disagree": 0}, "mean_difference": 0.357, "mean_absolute_difference_as_percent_of_the_mean_size": 36.0, "mean_absolute_difference_in_changes_between_members_as_percent_of_their_mean_size": 17.4}, "rev-vdW-DF2 against r²SCAN+rVV10": {"on_each_member's_sign": {"agree": 3, "disagree": 0}, "on_each_pair's_order": {"agree": 3, "disagree": 0}, "mean_difference": 0.0433, "mean_absolute_difference_as_percent_of_the_mean_size": 4.4, "mean_absolute_difference_in_changes_between_members_as_percent_of_their_mean_size": 5.8}, "HSE06 against r²SCAN+rVV10": {"on_each_member's_sign": {"agree": 3, "disagree": 0}, "on_each_pair's_order": {"agree": 3, "disagree": 0}, "mean_difference": 0.257, "mean_absolute_difference_as_percent_of_the_mean_size": 25.9, "mean_absolute_difference_in_changes_between_members_as_percent_of_their_mean_size": 10.1}}}, {"quantity": "the rise of the vacuum level over the slab's inside, in eV", "methods_and_checks": ["r²SCAN+rVV10, on the lowest structures that a search on learned potentials and DFT's relaxations found. A mean or a change counts from the starting surface. RPBE, rev-vdW-DF2 and HSE06 are single points on the r²SCAN+rVV10 structures and lattice, and of those only rev-vdW-DF2 has dispersion. The cell keeps the untreated lattice, so a modified layer can be strained. Energies have no zero-point, thermal or spin–orbit terms, and none is a barrier. These values haven't been checked against measurements. A rebuilt layer's shift of levels depends on the structure that its search ended in, which all the methods share. In 76 such layers a second search moved it by a mean 22% (0.24 eV) in r²SCAN+rVV10, and by up to 2 eV, with a change of sign. It moved 78 plain overlayers' shifts by a mean 4%, and seven of those by 0.05 to 0.5 eV."], "members": [{"member": "F", "r²SCAN+rVV10": -0.02, "RPBE": 0.01, "rev-vdW-DF2": -0.03, "HSE06": -0.01}, {"member": "Cl", "r²SCAN+rVV10": -0.66, "RPBE": -0.58, "rev-vdW-DF2": -0.66, "HSE06": -0.69}, {"member": "Br", "r²SCAN+rVV10": -0.72, "RPBE": -0.66, "rev-vdW-DF2": -0.75, "HSE06": -0.77}], "agreement": {"margin": 0.03, "all methods": {"on_each_member's_sign": {"agree": 2, "disagree": 0, "too_close_to_tell": 1}, "on_each_pair's_order": {"agree": 3, "disagree": 0}}, "RPBE against r²SCAN+rVV10": {"on_each_member's_sign": {"agree": 2, "disagree": 0, "too_close_to_tell": 1}, "on_each_pair's_order": {"agree": 3, "disagree": 0}, "mean_difference": 0.0567, "mean_absolute_difference_as_percent_of_the_mean_size": 12.1, "mean_absolute_difference_in_changes_between_members_as_percent_of_their_mean_size": 7.1}, "rev-vdW-DF2 against r²SCAN+rVV10": {"on_each_member's_sign": {"agree": 2, "disagree": 0, "too_close_to_tell": 1}, "on_each_pair's_order": {"agree": 3, "disagree": 0}, "mean_difference": -0.0133, "mean_absolute_difference_as_percent_of_the_mean_size": 2.9, "mean_absolute_difference_in_changes_between_members_as_percent_of_their_mean_size": 4.3}, "HSE06 against r²SCAN+rVV10": {"on_each_member's_sign": {"agree": 2, "disagree": 0, "too_close_to_tell": 1}, "on_each_pair's_order": {"agree": 3, "disagree": 0}, "mean_difference": -0.0233, "mean_absolute_difference_as_percent_of_the_mean_size": 6.4, "mean_absolute_difference_in_changes_between_members_as_percent_of_their_mean_size": 8.6}}}, {"quantity": "the energy to take off H₂O(g), in eV", "methods_and_checks": ["r²SCAN+rVV10. Each value is one local removal from the lowest structure that a search found, with ligands from within 5 Å. What stays behind was only relaxed, so a value is an upper bound, and can jump by several eV between members with the atom that was within reach and how well its hole heals. All the methods share those structures, so their agreement doesn't make such a jump a trend in etching. None has been checked against a measurement. RPBE, rev-vdW-DF2 and HSE06 are single points on the r²SCAN+rVV10 structures and lattice, and of those only rev-vdW-DF2 has dispersion. The cell keeps the untreated lattice, so a modified layer can be strained. Energies have no zero-point, thermal or spin–orbit terms, and none is a barrier."], "members": [{"member": "F", "note": "Bonds cut: 1 Si–O and 1 O–H. It had 1 of its 2 ligands, and took 1 from other atoms.", "r²SCAN+rVV10": 1.51, "RPBE": 0.93, "rev-vdW-DF2": 1.41, "HSE06": 1.25}, {"member": "Cl", "note": "Bonds cut: 1 O–H and 1 Si–O. It had 1 of its 2 ligands, and took 1 from other atoms.", "r²SCAN+rVV10": 1.07, "RPBE": 0.3, "rev-vdW-DF2": 0.9, "HSE06": 0.74}, {"member": "Br", "note": "Bonds cut: 1 O–H and 1 Si–O. It had 1 of its 2 ligands, and took 1 from other atoms.", "r²SCAN+rVV10": 1.05, "RPBE": 0.27, "rev-vdW-DF2": 0.86, "HSE06": 0.71}], "agreement": {"margin": 0.03, "all methods": {"on_each_member's_sign": {"agree": 3, "disagree": 0}, "on_each_pair's_order": {"agree": 2, "disagree": 0, "too_close_to_tell": 1}}, "RPBE against r²SCAN+rVV10": {"on_each_member's_sign": {"agree": 3, "disagree": 0}, "on_each_pair's_order": {"agree": 2, "disagree": 0, "too_close_to_tell": 1}, "mean_difference": -0.71, "mean_absolute_difference_as_percent_of_the_mean_size": 58.7, "mean_absolute_difference_in_changes_between_members_as_percent_of_their_mean_size": 43.5}, "rev-vdW-DF2 against r²SCAN+rVV10": {"on_each_member's_sign": {"agree": 3, "disagree": 0}, "on_each_pair's_order": {"agree": 2, "disagree": 0, "too_close_to_tell": 1}, "mean_difference": -0.153, "mean_absolute_difference_as_percent_of_the_mean_size": 12.7, "mean_absolute_difference_in_changes_between_members_as_percent_of_their_mean_size": 19.6}, "HSE06 against r²SCAN+rVV10": {"on_each_member's_sign": {"agree": 3, "disagree": 0}, "on_each_pair's_order": {"agree": 2, "disagree": 0, "too_close_to_tell": 1}, "mean_difference": -0.31, "mean_absolute_difference_as_percent_of_the_mean_size": 25.6, "mean_absolute_difference_in_changes_between_members_as_percent_of_their_mean_size": 17.4}}}]}